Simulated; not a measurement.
{"material": "P4₂/mnm CoF₂(100) on Fm-3m KH(110)", "family": "junctions of semiconductors and insulators", "design": {"substrate": "KH", "film": "CoF2", "fit": 1}, "method": "One abrupt interface between two stoichiometric slabs in vacuum, at 0 K, with the film strained to the substrate. Indices are on the axes of each space group's standard setting. Each crystal was relaxed beforehand in r²SCAN+rVV10 in VASP. The learned potential PET-MAD ranked its faces and endings, and with D3 chose the arrangement, and but for magnetic metals and some other magnets set the film's thinning and inner displacements and each slab's far face, which DFT holds as they are. r²SCAN+rVV10 in our DFT code (PAW, 480 eV, dipole correction) relaxed up to 6 Å on each side of the interface, and the same atoms of each slab alone, for up to three pairs of endings. The values are those of the pair with the highest work of separation less the cost of its two cuts, which is the potential's less what the bare slabs gain in DFT. Band edges are those of the unstrained bulk crystals in HSE06, plus any spin–orbit shift from r²SCAN in VASP, lined up by the atoms' potentials in each slab's middle, and followed to the interface along any field there.", "check_against_measurements": {"summary": "The valence offsets were compared with published measurements on 103 pairs, whatever face was measured, and the conduction offsets on 40, many of them derived from measured gaps. They were 0.91 and 0.93 eV off (root mean square). Half of the valence offsets were within 0.38 eV, but 19 missed by over 1 eV, and the worst by 3.9 eV. Sorted afterwards, those with a face that is said to be made neutral by a partly filled plane, or with a warning of a field, did no better than predicting no change, and those with a gap of over 6 eV were about 1.2 eV off. The work and the dipole are unchecked. About a fifth of the library was added after this comparison: most of its magnets, ordered alloys and semimetals, every crystal of over 24 atoms, and those with Pr, Nd or a noble gas.", "properties": {"valence offset": {"bar": "missed, with a mean error in a change of 0.92 eV, against a bar of 0.35 and 1.76 for predicting no change", "least_change_taken_as_resolved": "0.95 eV"}, "conduction offset": {"bar": "missed, with a mean error in a change of 0.70 eV, against a bar of 0.35 and 1.42 for predicting no change", "least_change_taken_as_resolved": "0.95 eV"}}}, "warnings": ["HSE06 can miss a magnet's gap by over 1 eV. It makes those of iron(III)'s and chromium(III)'s oxides too wide, and those of manganese(II)'s compounds too narrow.", "Nothing tests whether the two crystals would react, or whether this interface could be grown. Other faces, endings or oxygen contents can give very different values."], "caution": "Some of these results are doubtful; see the notes after them.", "substrate": {"formula": "KH", "space_group": "Fm-3m", "lattice_lengths_A": [5.623, 5.623, 5.623], "face": "(110)", "cells_in_the_ending": 1, "outer_planes_before_relaxing": "KH, KH at 2.0 Å", "hse06_gap_eV": 4.51, "r2scan_rvv10_gap_without_spin_orbit_coupling_eV": 3.82, "spin_orbit_coupling_included": false, "bare_ionisation_energy_eV": 4.41, "bare_electron_affinity_eV": -0.1}, "film": {"formula": "CoF2", "space_group": "P4_2/mnm", "lattice_lengths_A": [4.632, 4.632, 3.179], "face": "(100)", "cells_in_the_ending": 1, "outer_planes_before_relaxing": "F, Co at 0.9 Å, F at 1.8 Å, F at 2.3 Å", "note": "The lattice lengths are the unstrained crystal's, and the bare levels the strained film's.", "hse06_gap_eV": 4.97, "r2scan_rvv10_gap_without_spin_orbit_coupling_eV": 1.71, "spin_orbit_coupling_included": false, "bare_ionisation_energy_eV": 7.98, "bare_electron_affinity_eV": 3.01}, "fit": "3 cells of CoF₂(100) on 2 of KH(110), with [01-1] along [001], in 44.7 Å² and 112 atoms; the film is strained by +2.1% and −0.9% in the plane and −0.8% along its normal", "values": {"valence_offset_eV": -0.91, "conduction_offset_eV": -0.45, "work_of_separation_J_per_m2": 0.68, "shortest_distance_across_A": 1.64, "interface_dipole_eV": 2.66, "alignment": "staggered (type II), with the lower conduction edge in CoF₂ and the higher valence edge in KH"}, "standard_errors": {}, "definitions": {"valence_offset_eV": "The film's valence edge less the substrate's.", "conduction_offset_eV": "The film's conduction edge less the substrate's.", "work_of_separation_J_per_m2": "The energy to part the interface into two relaxed slabs, with the film still strained.", "shortest_distance_across_A": "The shortest distance between an atom of the substrate and one of the film.", "interface_dipole_eV": "How far joining raises the film's levels against the substrate's, from where a common vacuum level puts them."}, "search": ["the learned potential PET-MAD, with D3's dispersion, relaxed 32 placings, and has a work of separation of 0.59 J/m² for this one", "KH ends, before relaxing and in one cell of its face, in KH, KH at 2.0 Å", "CoF₂ ends, before relaxing and in one cell of its face, in F, Co at 0.9 Å, F at 1.8 Å, F at 2.3 Å", "the potential has no spin, and was given Zn in place of Co"], "other_endings": [], "bonding": "shortest distance across 1.64 Å (Co–H, the film's atom first); contacts within 1.17 times their covalent radii and 0.7 Å of both atoms' shortest: Co–H 2.2 per nm² at 1.64 Å, F–K 8.9 per nm² at 2.50–2.73 Å, Co–K 2.2 per nm² at 3.25 Å", "magnetism": ["bulk CoF₂ is antiferromagnetic, with 2.7 µB on Co, which came lowest from 7 collinear starts in VASP's r²SCAN before it was relaxed; longer and non-collinear orders weren't tried, and the real crystal's may differ", "in our DFT code's spheres, which differ from VASP's, its magnetic atoms nearest the interface have 2.3 to 2.5 µB on Co, against 2.6 µB on Co at the bare face; inside the slab they have 2.6 µB on Co", "CoF₂'s cells are counted as magnetic ones, and its slab's moments needn't cancel", "with spins started as in the bulk, the joined cell has 0.0 µB, and its parts 0.0"], "moments_of_the_structures_atoms_bohr_magnetons": [-0.0, 0.0, -0.0, 0.0, 0.0, -0.0, -0.0, -0.0, -0.0, 0.0, 0.0, 0.0, 0.0, 0.0, 0.0, 0.0, 0.0, 0.0, 0.0, 0.0, -0.0, -0.0, -0.0, 0.0, -0.0, -0.0, 0.0, 0.0, -0.0, 0.0, 0.0, 0.0, -0.0, 0.0, 0.0, 0.0, 0.0, 0.0, 0.0, 0.01, -0.09, -2.54, -0.01, 0.01, 2.58, 0.02, -0.02, -2.58, -0.02, 0.02, 2.58, 0.02, -0.02, -2.58, -0.02, 0.02, 2.58, 0.02, -0.02, -2.57, -0.04, 0.01, 2.5, 0.09, -0.09, -2.54, -0.01, 0.01, 2.58, 0.02, -0.02, -2.58, -0.02, 0.02, 2.58, 0.02, -0.02, -2.58, -0.02, 0.02, 2.58, 0.02, -0.02, -2.59, -0.01, 0.02, 2.53, 0.07, -0.09, -2.54, -0.01, 0.01, 2.58, 0.02, -0.02, -2.58, -0.02, 0.02, 2.58, 0.02, -0.02, -2.58, -0.02, 0.02, 2.58, 0.02, -0.02, -2.57, -0.01, 0.01, 2.27, 0.08], "structure": {"cell_A": [[0.0, 5.623, 0.0], [-7.953, 0.0, 0.0], [0.0, 0.0, 51.84]], "symbols": "K H K H K H K H K H K H K H K H K H K H K H K H K H K H K H K H K H K H K H K H F Co F F Co F F Co F F Co F F Co F F Co F F Co F F Co F F Co F F Co F F Co F F Co F F Co F F Co F F Co F F Co F F Co F F Co F F Co F F Co F F Co F F Co F F Co F F Co F", "substrate_atoms": 40, "positions_from_the_learned_potential_A": [[-1.99, 2.81, 6.78], [-1.98, 0.0, 6.91], [-3.97, 0.01, 8.74], [-3.98, 2.81, 8.65], [-2.0, 2.81, 10.71], [-1.99, 5.62, 10.77], [-0.0, 0.0, 12.7], [-3.98, 2.81, 12.7], [-1.99, 2.81, 14.69], [-1.99, 0.0, 14.69], [-3.98, 0.0, 16.68], [-0.0, 2.81, 16.68], [-1.99, 2.81, 18.67], [-1.99, 0.0, 18.67], [-3.98, 0.03, 20.77], [-3.97, 2.85, 20.47], [-1.95, 2.77, 22.67], [-1.96, 5.57, 22.6], [-4.03, 5.37, 24.58], [-4.02, 2.47, 24.08], [-5.96, 2.81, 6.78], [-5.96, 0.0, 6.91], [-7.94, 0.01, 8.74], [-0.01, 2.81, 8.65], [-5.98, 2.81, 10.71], [-5.96, 5.62, 10.77], [-3.98, 0.0, 12.7], [0.0, 2.81, 12.7], [-5.96, 2.81, 14.69], [-5.96, 0.0, 14.69], [0.0, 0.0, 16.68], [-3.98, 2.81, 16.68], [-5.96, 2.81, 18.67], [-5.96, 0.0, 18.67], [-0.02, 5.57, 20.71], [-0.01, 2.76, 20.48], [-6.03, 2.77, 22.61], [-6.02, 5.56, 22.56], [-7.9, 0.11, 24.7], [-7.94, 3.01, 24.39], [-3.26, 0.66, 45.06], [-4.26, 2.06, 44.13], [-2.33, 1.98, 43.25], [-5.01, 1.0, 42.64], [-1.58, 3.04, 41.76], [-3.44, 3.23, 40.87], [-3.44, 0.42, 40.34], [-4.24, 2.1, 39.44], [-2.39, 1.9, 38.54], [-5.04, 0.96, 38.05], [-1.58, 3.04, 37.14], [-3.43, 3.24, 36.24], [-3.43, 0.43, 35.75], [-4.24, 2.1, 34.85], [-2.39, 1.9, 33.95], [-5.04, 0.96, 33.45], [-1.58, 3.04, 32.55], [-3.41, 3.28, 31.57], [-3.43, 0.42, 31.1], [-4.24, 2.09, 30.27], [-2.45, 1.85, 29.2], [-5.02, 0.97, 28.81], [-4.22, 4.93, 27.99], [-3.13, 3.8, 26.76], [-5.91, 2.53, 45.06], [-6.91, 3.93, 44.13], [-4.98, 3.85, 43.25], [-7.67, 2.87, 42.64], [-4.23, 4.91, 41.76], [-6.09, 5.1, 40.87], [-6.09, 2.29, 40.34], [-6.89, 3.97, 39.44], [-5.04, 3.77, 38.54], [-7.69, 2.83, 38.05], [-4.24, 4.91, 37.14], [-6.08, 5.11, 36.24], [-6.08, 2.3, 35.75], [-6.89, 3.97, 34.85], [-5.04, 3.77, 33.95], [-7.69, 2.83, 33.45], [-4.24, 4.91, 32.55], [-6.05, 5.13, 31.57], [-6.11, 2.28, 31.06], [-6.91, 3.95, 30.24], [-5.09, 3.7, 29.19], [-7.67, 2.92, 28.66], [-6.9, 1.16, 27.93], [-5.8, 5.55, 26.76], [-0.61, 4.4, 45.06], [-1.61, 0.18, 44.13], [-7.63, 0.11, 43.25], [-2.36, 4.75, 42.64], [-6.89, 1.16, 41.76], [-0.79, 1.35, 40.87], [-0.79, 4.17, 40.34], [-1.59, 0.22, 39.44], [-7.69, 0.02, 38.54], [-2.39, 4.71, 38.05], [-6.89, 1.16, 37.14], [-0.78, 1.36, 36.24], [-0.78, 4.18, 35.75], [-1.59, 0.22, 34.85], [-7.69, 0.02, 33.95], [-2.39, 4.71, 33.45], [-6.89, 1.16, 32.55], [-0.76, 1.39, 31.57], [-0.77, 4.16, 31.11], [-1.58, 0.21, 30.26], [-7.69, 5.62, 29.28], [-2.36, 4.69, 28.86], [-1.63, 2.97, 27.82], [-0.68, 1.42, 26.96]], "relaxed_positions_A": [[-1.99, 2.81, 6.78], [-1.98, 0.0, 6.91], [-3.97, 0.01, 8.74], [-3.98, 2.81, 8.65], [-2.0, 2.81, 10.71], [-1.99, 5.62, 10.77], [0.0, 0.0, 12.7], [-3.98, 2.81, 12.7], [-1.99, 2.81, 14.69], [-1.99, 0.0, 14.69], [-3.98, 0.0, 16.68], [0.0, 2.81, 16.68], [-1.99, 2.81, 18.67], [-1.99, 0.0, 18.67], [-3.96, -0.03, 20.72], [-3.97, 2.79, 20.61], [-2.07, 2.69, 22.78], [-1.88, 5.5, 22.77], [-4.03, 5.25, 24.63], [-4.21, 2.38, 24.14], [-5.96, 2.81, 6.78], [-5.96, 0.0, 6.91], [-7.94, 0.01, 8.74], [-0.01, 2.81, 8.65], [-5.98, 2.81, 10.71], [-5.96, 5.62, 10.77], [-3.98, 0.0, 12.7], [0.0, 2.81, 12.7], [-5.96, 2.81, 14.69], [-5.96, 0.0, 14.69], [0.0, 0.0, 16.68], [-3.98, 2.81, 16.68], [-5.96, 2.81, 18.67], [-5.96, 0.0, 18.67], [-0.06, 5.54, 20.66], [-0.08, 2.73, 20.69], [-6.0, 2.66, 22.46], [-6.11, 5.44, 22.66], [-7.84, -0.1, 24.88], [-8.79, 3.55, 26.04], [-3.19, 0.71, 44.9], [-4.19, 2.11, 43.97], [-2.26, 2.04, 43.09], [-4.94, 1.05, 42.47], [-1.51, 3.09, 41.6], [-3.36, 3.29, 40.7], [-3.36, 0.48, 40.18], [-4.16, 2.16, 39.28], [-2.32, 1.95, 38.38], [-4.97, 1.02, 37.88], [-1.51, 3.09, 36.98], [-3.35, 3.3, 36.08], [-3.35, 0.48, 35.58], [-4.16, 2.16, 34.68], [-2.32, 1.95, 33.78], [-4.97, 1.02, 33.29], [-1.51, 3.09, 32.39], [-3.35, 3.31, 31.49], [-3.34, 0.5, 30.97], [-4.11, 2.18, 30.07], [-2.34, 1.97, 29.03], [-4.97, 1.02, 28.72], [-4.17, 4.98, 27.87], [-3.37, 3.71, 26.7], [-5.84, 2.59, 44.9], [-6.84, 3.99, 43.97], [-4.91, 3.91, 43.09], [-7.59, 2.93, 42.47], [-4.16, 4.97, 41.6], [-6.02, 5.16, 40.7], [-6.01, 2.35, 40.18], [-6.81, 4.03, 39.28], [-4.97, 3.83, 38.38], [-7.62, 2.89, 37.88], [-4.16, 4.97, 36.98], [-6.0, 5.17, 36.08], [-6.01, 2.36, 35.58], [-6.81, 4.03, 34.68], [-4.97, 3.83, 33.78], [-7.62, 2.89, 33.29], [-4.16, 4.97, 32.39], [-6.01, 5.15, 31.51], [-5.98, 2.34, 30.99], [-6.85, 3.97, 30.13], [-5.0, 3.82, 29.21], [-7.57, 2.88, 28.61], [-6.83, 1.16, 27.83], [-5.78, 5.52, 26.67], [-0.54, 4.46, 44.9], [-1.54, 0.24, 43.97], [-7.56, 0.16, 43.09], [-2.29, 4.8, 42.47], [-6.81, 1.22, 41.6], [-0.71, 1.41, 40.7], [-0.71, 4.22, 40.18], [-1.51, 0.28, 39.28], [-7.62, 0.08, 38.38], [-2.32, 4.77, 37.88], [-6.81, 1.22, 36.98], [-0.7, 1.42, 36.08], [-0.7, 4.23, 35.58], [-1.51, 0.28, 34.68], [-7.62, 0.08, 33.78], [-2.32, 4.77, 33.29], [-6.81, 1.22, 32.39], [-0.7, 1.45, 31.45], [-0.72, 4.25, 30.99], [-1.51, 0.31, 30.03], [-7.57, 5.67, 29.26], [-2.3, 4.76, 28.67], [-1.47, 3.09, 27.48], [-0.58, 1.2, 26.9]], "largest_force_eV_per_A": 0.074}, "notes_on_the_results": {"known_limit": "The crystals have begun to react or mix, which the values include, where atoms have lost at least half of their shortest bonds to their own crystal and are bonded to the other: 1 H of KH (from K to Co). Our DFT code often warns that a k-mesh, which is shifted off Γ, lacks the crystal's symmetry. For 107 bulk crystals with that warning, the HSE06 gaps were within 0.1 eV of VASP's. Its effect on the slabs is untested.", "warnings": ["CoF₂'s d shells can be filled in several ways of nearly equal energy, and no lower one was sought, in the bulk or in a slab. Its gap and the work are less sure for that.", "The joined cell has rearranged, moving an atom of H in KH by 1.8 Å, and another search could end elsewhere."]}, "run_times": ["structure search with the learned potential PET-MAD and D3 (112 atoms): 297 s on 16 vCPUs (AMD EPYC).", "r²SCAN+rVV10 potentials and edges of a bulk crystal in our DFT code, 2 runs (2 to 6 atoms): 6 s each on 16 vCPUs (AMD EPYC, Intel Xeon).", "HSE06 band edges of a bulk crystal in our DFT code, 2 runs (2 to 6 atoms): 4 to 8 s each on 16 vCPUs (AMD EPYC).", "r²SCAN+rVV10 relaxation of a slab in our DFT code, 4 runs (40 to 112 atoms): 46 to 2,526 s each on 16 vCPUs (AMD EPYC, Intel Xeon).", "r²SCAN+rVV10 single point of a slab in our DFT code, 3 runs (40 to 112 atoms): 25 to 530 s each on 16 vCPUs (AMD EPYC, Intel Xeon)."]}